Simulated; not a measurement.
{"material": "I4/mmm Bi₂O₂Se(101) on P6₃mc ZnS(10-10) [4H polytype]", "family": "junctions of semiconductors and insulators", "design": {"substrate": "ZnS P6_3mc", "film": "Bi2O2Se", "fit": 1}, "method": "One abrupt interface between two stoichiometric slabs in vacuum, at 0 K, with the film strained to the substrate. Indices are on the axes of each space group's standard setting. Each crystal was relaxed beforehand in r²SCAN+rVV10 in VASP. The learned potential PET-MAD ranked its faces and endings, and with D3 chose the arrangement, and but for magnetic metals and some other magnets set the film's thinning and inner displacements and each slab's far face, which DFT holds as they are. r²SCAN+rVV10 in our DFT code (PAW, 480 eV, dipole correction) relaxed up to 6 Å on each side of the interface, and the same atoms of each slab alone, for up to three pairs of endings. The values are those of the pair with the highest work of separation less the cost of its two cuts, which is the potential's less what the bare slabs gain in DFT. Band edges are those of the unstrained bulk crystals in HSE06, plus any spin–orbit shift, lined up by the atoms' potentials in each slab's middle, and followed to the interface along any field there. The spin–orbit shifts of Bi₂O₂Se are HSE06's own, on that build. They're how far the whole zone's edges move, against the mean potential, when the coupling is turned on. The spin–orbit shifts of ZnS are from r²SCAN in VASP.", "check_against_measurements": {"summary": "The valence offsets were compared with published measurements on 103 pairs, whatever face was measured, and the conduction offsets on 40, many of them derived from measured gaps. They were 0.91 and 0.93 eV off (root mean square). Half of the valence offsets were within 0.38 eV, but 19 missed by over 1 eV, and the worst by 3.9 eV. Sorted afterwards, those with a face that is said to be made neutral by a partly filled plane, or with a warning of a field, did no better than predicting no change, and those with a gap of over 6 eV were about 1.2 eV off. The work and the dipole are unchecked. About a fifth of the library was added after this comparison: most of its magnets, ordered alloys and semimetals, every crystal of over 24 atoms, and those with Pr, Nd or a noble gas.", "properties": {"valence offset": {"bar": "missed, with a mean error in a change of 0.92 eV, against a bar of 0.35 and 1.76 for predicting no change", "least_change_taken_as_resolved": "0.95 eV"}, "conduction offset": {"bar": "missed, with a mean error in a change of 0.70 eV, against a bar of 0.35 and 1.42 for predicting no change", "least_change_taken_as_resolved": "0.95 eV"}}}, "known_limit": "Our DFT code often warns that a k-mesh, which is shifted off Γ, lacks the crystal's symmetry. For 107 bulk crystals with that warning, the HSE06 gaps were within 0.1 eV of VASP's. Its effect on the slabs is untested.", "warnings": ["Nothing tests how far the two crystals would react in time, or whether this interface could be grown. Other faces, endings or oxygen contents can give very different values."], "caution": "Some of these results are doubtful; see the notes after them.", "substrate": {"formula": "ZnS", "space_group": "P6_3mc", "lattice_lengths_A": [3.796, 3.796, 12.425], "face": "(10-10)", "cells_in_the_ending": 1, "outer_planes_before_relaxing": "ZnS, Zn₂S₂ at 1.1 Å, ZnS at 2.2 Å", "on_the_relaxed_bare_face": "each element's outermost atom lies at a depth of 0.0 Å for S and 0.7 Å for Zn", "hse06_gap_eV": 3.44, "r2scan_rvv10_gap_without_spin_orbit_coupling_eV": 2.73, "spin_orbit_coupling_included": true, "bare_ionisation_energy_eV": 6.83, "bare_electron_affinity_eV": 3.39}, "film": {"formula": "Bi2O2Se", "space_group": "I4/mmm", "lattice_lengths_A": [3.884, 3.884, 12.224], "face": "(101)", "cells_in_the_ending": 1, "outer_planes_before_relaxing": "Bi, O at 0.4 Å, Se at 1.3 Å, O at 2.2 Å", "on_the_relaxed_bare_face": "each element's outermost atom lies at a depth of 0.0 Å for Bi, 0.2 Å for O and 1.1 Å for Se", "note": "The lattice lengths are the unstrained crystal's, and the bare levels the strained film's.", "hse06_gap_eV": 0.86, "r2scan_rvv10_gap_without_spin_orbit_coupling_eV": 0.85, "spin_orbit_coupling_included": true, "bare_ionisation_energy_eV": 4.69, "bare_electron_affinity_eV": 3.83}, "fit": "2 cells of Bi₂O₂Se(101) on 1 of ZnS(10-10), with [010] along [1-210], in 47.2 Å² and 108 atoms; the film is strained by −2.3% and −3.1% in the plane and +2.6% along its normal", "values": {"valence_offset_eV": 0.32, "conduction_offset_eV": -2.27, "work_of_separation_J_per_m2": 0.64, "shortest_distance_across_A": 2.02, "interface_dipole_eV": -1.83, "alignment": "straddling (type I), with the lower conduction edge in Bi₂O₂Se and the higher valence edge in Bi₂O₂Se"}, "standard_errors": {}, "definitions": {"valence_offset_eV": "The film's valence edge less the substrate's.", "conduction_offset_eV": "The film's conduction edge less the substrate's.", "work_of_separation_J_per_m2": "The energy to part the interface into two relaxed slabs, with the film still strained.", "shortest_distance_across_A": "The shortest distance between an atom of the substrate and one of the film.", "interface_dipole_eV": "How far joining raises the film's levels against the substrate's, from where a common vacuum level puts them."}, "search": ["the learned potential PET-MAD, with D3's dispersion, relaxed 32 placings, and has a work of separation of 0.67 J/m² for this one", "ZnS ends, before relaxing and in one cell of its face, in ZnS, Zn₂S₂ at 1.1 Å, ZnS at 2.2 Å", "Bi₂O₂Se ends, before relaxing and in one cell of its face, in Bi, O at 0.4 Å, Se at 1.3 Å, O at 2.2 Å", "this ZnS is the 4H polytype, with four planes of anions to a repeat"], "other_endings": [], "bonding": "shortest distance across 2.02 Å (O–Zn, the film's atom first); contacts within 1.17 times their covalent radii and 0.7 Å of both atoms' shortest: O–Zn 2.1 per nm² at 2.02 Å, Se–Zn 2.1 per nm² at 2.51 Å", "structure": {"cell_A": [[3.796, 0.0, 0.0], [0.0, 12.425, 0.0], [0.0, 0.0, 56.0]], "symbols": "Zn S Zn Zn S S Zn S Zn S Zn Zn S S Zn S Zn S Zn Zn S S Zn S Zn S Zn Zn S S Zn S Zn S Zn Zn S S Zn S Zn S Zn Zn S S Zn S Bi O Se O Bi Bi O Se O Bi Bi O Se O Bi Bi O Se O Bi Bi O Se O Bi Bi O Se O Bi Bi O Se O Bi Bi O Se O Bi Bi O Se O Bi Bi O Se O Bi Bi O Se O Bi Bi O Se O Bi", "substrate_atoms": 48, "positions_from_the_learned_potential_A": [[3.8, 2.66, 7.8], [3.79, 0.62, 7.12], [1.89, 12.23, 8.19], [1.89, 6.01, 8.93], [1.9, 9.95, 8.26], [1.9, 3.84, 8.35], [3.79, 9.54, 9.4], [3.79, 7.03, 9.51], [1.9, 2.98, 10.64], [1.9, 0.69, 10.5], [3.79, 12.41, 11.65], [0.0, 6.2, 11.72], [3.8, 10.08, 11.68], [3.8, 3.87, 11.65], [1.9, 9.32, 12.76], [1.9, 6.99, 12.76], [0.0, 3.11, 13.85], [0.0, 0.78, 13.85], [1.9, 12.42, 14.95], [1.9, 6.21, 14.95], [1.9, 10.1, 14.95], [1.9, 3.89, 14.95], [3.8, 9.32, 16.05], [3.8, 6.99, 16.05], [1.9, 3.11, 17.14], [1.9, 0.78, 17.14], [0.0, 12.42, 18.24], [0.0, 6.21, 18.24], [0.0, 10.1, 18.24], [0.0, 3.89, 18.24], [1.9, 9.32, 19.33], [1.9, 6.99, 19.33], [0.0, 3.11, 20.43], [0.0, 0.78, 20.43], [1.9, 0.03, 21.59], [1.9, 6.15, 21.46], [1.9, 10.13, 21.52], [1.9, 3.85, 21.55], [0.0, 9.32, 22.58], [0.0, 6.99, 22.44], [1.9, 3.12, 23.78], [1.9, 0.76, 23.87], [0.01, 12.42, 25.0], [0.0, 6.03, 24.52], [0.01, 10.13, 24.78], [0.0, 3.79, 24.93], [1.9, 9.31, 25.75], [1.9, 7.03, 25.41], [0.0, 4.46, 48.88], [1.91, 5.71, 48.71], [0.01, 8.74, 47.76], [0.01, 5.27, 46.87], [1.91, 6.51, 46.66], [0.01, 3.57, 45.18], [1.91, 4.85, 44.91], [0.01, 7.67, 43.98], [0.01, 4.26, 43.05], [1.91, 5.49, 42.69], [1.91, 8.73, 41.47], [1.91, 3.74, 41.11], [0.01, 6.53, 40.18], [0.01, 3.12, 39.25], [1.91, 4.35, 38.89], [1.91, 7.59, 37.68], [0.01, 8.82, 37.32], [0.01, 5.39, 36.38], [1.91, 8.2, 35.45], [1.91, 3.21, 35.09], [1.91, 6.45, 33.88], [0.01, 7.68, 33.52], [0.01, 4.23, 32.65], [1.91, 7.23, 31.73], [0.01, 8.53, 31.47], [1.91, 5.46, 30.3], [0.01, 6.67, 29.94], [0.01, 3.31, 28.91], [1.91, 5.98, 28.19], [0.01, 7.08, 27.75], [1.9, 10.67, 48.88], [0.01, 11.93, 48.71], [1.91, 2.52, 47.76], [1.91, 11.48, 46.87], [0.01, 0.3, 46.66], [1.91, 9.78, 45.18], [0.01, 11.07, 44.91], [1.91, 1.46, 43.98], [1.91, 10.48, 43.05], [0.01, 11.71, 42.69], [0.01, 2.52, 41.47], [0.01, 9.96, 41.11], [1.91, 0.32, 40.18], [1.91, 9.34, 39.25], [0.01, 10.57, 38.89], [0.01, 1.38, 37.68], [1.91, 2.6, 37.32], [1.91, 11.61, 36.38], [0.01, 1.98, 35.45], [0.01, 9.43, 35.09], [0.01, 0.24, 33.88], [1.91, 1.46, 33.52], [1.91, 10.47, 32.63], [0.02, 0.78, 31.6], [1.91, 1.96, 31.31], [0.01, 11.81, 28.92], [1.91, 0.67, 29.09], [1.91, 9.61, 28.23], [0.01, 0.41, 26.97], [1.91, 2.04, 27.32]], "relaxed_positions_A": [[3.8, 2.66, 7.8], [3.79, 0.62, 7.12], [1.89, 12.23, 8.19], [1.89, 6.01, 8.93], [1.9, 9.95, 8.26], [1.9, 3.84, 8.35], [3.79, 9.54, 9.4], [3.79, 7.03, 9.51], [1.9, 2.98, 10.64], [1.9, 0.69, 10.5], [3.79, 12.41, 11.65], [0.0, 6.2, 11.72], [3.8, 10.08, 11.68], [3.8, 3.87, 11.65], [1.9, 9.32, 12.76], [1.9, 6.99, 12.76], [0.0, 3.11, 13.85], [0.0, 0.78, 13.85], [1.9, 12.42, 14.95], [1.9, 6.21, 14.95], [1.9, 10.1, 14.95], [1.9, 3.89, 14.95], [3.8, 9.32, 16.05], [3.8, 6.99, 16.05], [1.9, 3.11, 17.14], [1.9, 0.78, 17.14], [0.0, 12.42, 18.24], [0.0, 6.21, 18.24], [0.0, 10.1, 18.24], [0.0, 3.89, 18.24], [1.9, 9.32, 19.33], [1.9, 6.99, 19.33], [0.0, 3.11, 20.43], [0.0, 0.78, 20.43], [1.9, 0.03, 21.59], [1.9, 6.15, 21.46], [1.9, 10.12, 21.53], [1.9, 3.84, 21.55], [0.0, 9.31, 22.59], [0.0, 6.99, 22.44], [1.9, 3.12, 23.77], [1.9, 0.76, 23.87], [0.01, 12.42, 25.0], [0.0, 6.03, 24.52], [0.0, 10.13, 24.78], [0.0, 3.78, 24.94], [1.9, 9.3, 25.75], [1.9, 7.03, 25.41], [0.0, 4.48, 48.89], [1.91, 5.74, 48.72], [0.01, 8.76, 47.77], [0.01, 5.29, 46.88], [1.91, 6.54, 46.67], [0.01, 3.59, 45.2], [1.91, 4.88, 44.92], [0.01, 7.7, 43.99], [0.01, 4.29, 43.06], [1.91, 5.52, 42.7], [1.91, 8.76, 41.48], [1.91, 3.77, 41.12], [0.01, 6.56, 40.19], [0.01, 3.15, 39.26], [1.91, 4.38, 38.9], [1.91, 7.62, 37.69], [0.01, 8.84, 37.33], [0.01, 5.42, 36.39], [1.91, 8.22, 35.46], [1.91, 3.24, 35.1], [1.91, 6.48, 33.89], [0.01, 7.7, 33.53], [0.01, 4.24, 32.66], [1.91, 7.24, 31.74], [0.01, 8.53, 31.47], [1.91, 5.47, 30.3], [0.01, 6.66, 29.95], [0.01, 3.3, 28.91], [1.91, 5.99, 28.2], [0.01, 7.08, 27.76], [1.9, 10.69, 48.89], [0.01, 11.95, 48.72], [1.91, 2.55, 47.77], [1.91, 11.5, 46.88], [0.01, 0.32, 46.67], [1.91, 9.8, 45.2], [0.01, 11.09, 44.92], [1.91, 1.49, 43.99], [1.91, 10.5, 43.06], [0.01, 11.73, 42.7], [0.01, 2.54, 41.48], [0.01, 9.98, 41.12], [1.91, 0.35, 40.19], [1.91, 9.36, 39.26], [0.01, 10.59, 38.9], [0.01, 1.4, 37.69], [1.91, 2.63, 37.33], [1.91, 11.63, 36.39], [0.01, 2.01, 35.46], [0.01, 9.45, 35.1], [0.01, 0.26, 33.89], [1.91, 1.49, 33.53], [1.91, 10.48, 32.65], [0.01, 0.79, 31.61], [1.91, 1.97, 31.32], [0.01, 11.83, 28.9], [1.9, 0.67, 29.07], [1.9, 9.59, 28.25], [0.01, 0.42, 26.97], [1.91, 2.05, 27.32]], "largest_force_eV_per_A": 0.035}, "notes_on_the_results": {"warnings": ["The joined cell has rearranged, moving an atom of Bi in Bi₂O₂Se by 1.2 Å, and another search could end elsewhere.", "The comparison with measurements had no search of the whole zone, and took every spin–orbit shift from r²SCAN, so it doesn't test how the edges of Bi₂O₂Se are found here."]}, "run_times": ["structure search with the learned potential PET-MAD and D3 (108 atoms): 148 s on 16 vCPUs (Intel Xeon).", "r²SCAN+rVV10 potentials and edges of a bulk crystal in our DFT code, 2 runs (5 to 8 atoms): 5 to 7 s each on 16 vCPUs (AMD EPYC).", "HSE06 band edges of a bulk crystal in our DFT code, 2 runs (5 to 8 atoms): 6 to 20 s each on 16 vCPUs (AMD EPYC, Intel Xeon).", "r²SCAN+rVV10 relaxation of a slab in our DFT code, 3 runs (48 to 108 atoms): 33 to 157 s each on 16 vCPUs (AMD EPYC, Intel Xeon).", "r²SCAN+rVV10 single point of a slab in our DFT code, 3 runs (48 to 108 atoms): 22 to 108 s each on 16 vCPUs (AMD EPYC).", "HSE06 band edges of ZnS, at listed points and over the zone, in our DFT code (8 atoms): 13 s on 16 vCPUs (AMD EPYC).", "HSE06 band edges of Bi₂O₂Se, at listed points and over the zone, in our DFT code (5 atoms): 14 s on 16 vCPUs (AMD EPYC).", "HSE06 band edges of Bi₂O₂Se over the zone, without and with spin–orbit coupling, each started from r²SCAN, in our DFT code (5 atoms): 34 s on 16 vCPUs (Intel Xeon)."]}